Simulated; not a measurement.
{"reaction": "InCl3 + CH3 → InCl2 + CH3Cl", "what": "Abstraction in the gas: CH3 takes Cl from In.", "about": "One reaction of two uncharged molecules in the gas. The first is a precursor for atomic layer or chemical vapour deposition, a fragment of one or the product of its earlier exchanges, and the other a co-reactant, etchant, by-product or radical that it may meet. Such reactions run where doses overlap, and are only analogues of those on a surface. The reaction was listed by rule, so the same pair may react faster in another way, and its molecules may never have been made. Each is taken as a monomer, though some, such as BH3 and many of Al's, dimerise. Formulas show which atoms are joined, and no multiple bonds.", "method": {"program": "PySCF 2.15.1, in Gaussian basis sets with density fitting. Elements beyond Kr have scalar-relativistic core potentials, and lighter ones no relativity.", "search": "The learned potential OrbMol-v2 searched each molecule's shapes, conformers and spins. It sought the path from random guesses with the bonds half made, and by drawing the free molecules together, and followed each saddle down on both sides. Isomers of one complex are taken to interconvert freely.", "structures": "The lowest few forms of each molecule and the lowest path's saddles were relaxed in ωB97X-D3(BJ), in def2-TZVP with def2-SVP on C and H. So were that path's intermediates, and the reactants' complex and the deepest one where the potential binds them by over 34 kJ/mol, in one whole spin. That functional also gave the harmonic vibrations (by finite differences), the dipoles, the Mayer bond orders and the Hirshfeld charges, whose free atoms are spherical, spin-restricted Hartree–Fock ones.", "energies": "Single points on those structures in def2-TZVPD, with no counterpoise correction. ωB97M-V is the main method, and each molecule has the spin that is lowest in it. Open shells are unrestricted, and so is a singlet saddle, pair's complex or molecule with a partly filled d shell, where ωB97X-D3(BJ) finds that lower. Those states were tested for stability only in that functional, from which the others start. The d⁰ molecules of Cr, Ru and Os were tested too, unless a doubt says otherwise, but are taken as open shells only where all four functionals prefer that by 8 kJ/mol or more, since exact exchange favours it. Other singlet molecules are restricted and untested. r²SCAN has no exact exchange, and usually puts barriers too low. Spin–orbit coupling is left out, but for the levels of free O, OH and halogen atoms, which are from separate first-order PBE0 runs in our DFT code.", "CCSD(T)": "On restricted Hartree–Fock orbitals with a frozen core, in def2-TZVPP, plus MP2's change on going to def2-QZVPP. It isn't extrapolated to a complete basis. Transition metals' outer s and p shells, and the d shells of Ga to Br and In to I, are correlated in these valence bases with no counterpoise correction, which overbinds their saddles and complexes (by up to 26 kJ/mol, or 39%, in a few tests in MP2).", "thermal_terms": "Ideal gases at 1 bar, of rigid rotors with unscaled harmonic vibrations, each in one conformer. The entropy of modes under about 100 cm⁻¹ is damped by Grimme's formula. All the methods share these terms.", "rates": "Transition-state theory from the free reactants over each saddle, with Eckart's tunnelling. That is in series with their meeting, as hard spheres 5 Å across, and with the products' parting, by detailed balance with such a meeting (or for a single product, with its falling apart at kT/h). They're forward rates, in the limit of high pressure, with any complex in a steady state. An error of 10 kJ/mol changes one eightfold at 300 °C. The shared entropies' error can be tenfold too, and isn't in the spread."}, "known_errors": ["Against measurements on small molecules, ωB97M-V missed three of our five marks. Its reaction enthalpies are off by 7 kJ/mol on average (8%) in 27 cases with no transition metal, which passed, and by 20 (24%) in 14 with one, which missed. Its 16 rates of abstraction are off threefold on average, which passed. Its 12 other rates are off twentyfold, and their changes between like cases by 106%, which missed. The worst are its only two of transition metals: Ti(NMe2)4 with NH3 is ten million times too slow, for no known reason, and Fe(CO)4 with H2, which changes spin, 20,000 times too fast. Its 20 activation energies are off by 7 kJ/mol (42%), which missed. In that order CCSD(T), which lacks that Ti case, is off by 6%, 16%, elevenfold, eightfold and 21%. Four more cases have no calculated rate. Nearly all the rates are of silanes and germanes, and none is of Mo, W, Ru, Rh or Ir, nor of an exchange between centres, a silylation, an addition to an oxo or a transfer of O.", "In 47 random cases with a rate, most of them small, a separate search from other random starts gave one over ten times higher in 1 (2%), by 300,000 times, and over ten times lower in 2.", "DFT refines only the potential's lowest saddle for a stage, unless that fails. "], "molecules": {"InCl3": {"spin": "singlet", "reacting_bonds": ["In–Cl 2.28 Å, order 1.06"], "charges_e": ["In +0.67"], "dipole_D": 0.01, "symmetry_number": 6}, "CH3": {"spin": "doublet", "dipole_D": 0.0, "symmetry_number": 6}, "InCl2": {"spin": "doublet", "charges_e": ["In +0.52"], "dipole_D": 2.73, "symmetry_number": 2}, "CH3Cl": {"spin": "singlet", "reacting_bonds": ["C–Cl 1.77 Å, order 0.97"], "charges_e": ["C -0.08"], "dipole_D": 1.95, "symmetry_number": 3}}, "reaction_enthalpy_at_298_K_kJ_mol": {"ωB97M-V": 5.5, "PW6B95-D3(BJ)": -4.4, "PBE0-D3(BJ)": -0.3, "r²SCAN-D4": 13.6, "CCSD(T)": 16.9, "range": "21.3 kJ/mol, 262% of their mean size", "signs": "differ"}, "of_which_zero_point_kJ_mol": 17.9, "reaction_entropy_at_298_K_J_mol_K": 14.2, "ωB97M-V_reaction_free_energy_at_1_bar_kJ_mol": {"100 °C": 0.0, "200 °C": -1.3, "300 °C": -2.3, "400 °C": -3.2}, "paths": [{"whole_spin": "doublet", "tries": 264, "path": "The lowest found. A lower one may exist.", "stages": [{"saddle_between": "the reactants' complex and the products' complex, by descents in DFT", "imaginary_mode_cm-1": "516i", "enthalpy_over_the_free_reactants_at_298_K_kJ_mol": {"ωB97M-V": 60.0, "PW6B95-D3(BJ)": 36.6, "PBE0-D3(BJ)": 37.0, "r²SCAN-D4": 35.2, "CCSD(T)": 62.5, "range": "27.3 kJ/mol, 59% of their mean size", "signs": "agree"}, "of_which_zero_point_kJ_mol": 11.0, "entropy_at_298_K_J_mol_K": -102.0, "parting": ["In–Cl 2.45 Å, order 0.76"], "forming": ["C–Cl 2.15 Å, order 0.43"], "other_bonds_between_the_two": ["In–C 4.60 Å, order 0.14"], "charge_on_the_first_reactants_atoms_e": -0.1, "spin_on_them": 0.49, "structure_Å": "In 0.00 0.00 0.00; Cl 0.95 2.21 -0.51; Cl 1.02 -1.45 1.49; Cl -1.97 -0.74 -0.98; C 1.77 4.14 -0.94; H 1.14 4.80 -0.34; H 2.80 4.03 -0.61; H 1.62 4.22 -2.02"}], "lowest_complexes_found": [{"what": "the reactants' complex", "enthalpy_over_the_free_reactants_at_298_K_kJ_mol": {"ωB97M-V": -41.1, "PW6B95-D3(BJ)": -41.8, "PBE0-D3(BJ)": -43.1, "r²SCAN-D4": -46.3, "range": "5.2 kJ/mol, 12% of their mean size", "signs": "agree"}, "entropy_at_298_K_J_mol_K": -120.2, "parting": ["In–Cl 2.30 Å, order 1.01"], "forming": ["C–Cl 3.59 Å, order 0.00"], "other_bonds_between_the_two": ["In–C 2.53 Å, order 0.41"], "charge_on_the_first_reactants_atoms_e": -0.19, "spin_on_them": 0.22}]}], "rates": {"°C": [100, 200, 300, 400], "log10_rate_constant_cm3_per_molecule_and_s": {"ωB97M-V": [-20.2, -18.4, -17.2, -16.3], "PW6B95-D3(BJ)": [-16.9, -15.8, -15.1, -14.5], "PBE0-D3(BJ)": [-17.0, -15.8, -15.1, -14.6], "r²SCAN-D4": [-16.7, -15.6, -14.9, -14.4], "CCSD(T)": [-20.5, -18.7, -17.4, -16.5], "range": [3.8, 3.1, 2.5, 2.1]}, "ωB97M-V_log10_chance_per_collision": [-11.0, -9.2, -8.1, -7.2], "ωB97M-V_limited_at_300_°C_by": "a saddle", "ωB97M-V_tunnelling_factor_at_the_highest_saddle": [1.2, 1.1, 1.1, 1.1]}, "run_times": ["search over shapes, conformers and spins, with the learned potential OrbMol-v2, 4 runs (3 to 5 atoms): 12 to 14 s each on 4 vCPUs (AMD EPYC).", "ωB97X-D3(BJ) relaxations and vibrations, and single points in four functionals, in PySCF (4 atoms): 74 s on 8 vCPUs (AMD EPYC).", "ωB97X-D3(BJ) relaxations and vibrations, and single points in four functionals, in PySCF, 3 runs (3 to 5 atoms): 17 to 104 s each on 4 vCPUs (AMD EPYC).", "search for a reaction's path, with the learned potential OrbMol-v2, 2 runs (8 atoms): 159 s each on 16 vCPUs (AMD EPYC, Intel Xeon).", "ωB97X-D3(BJ) saddle search and vibrations, and single points in four functionals, in PySCF (8 atoms): 1,166 s on 8 vCPUs (Intel Xeon).", "ωB97X-D3(BJ) relaxation of a complex, its vibrations, and single points in four functionals, in PySCF (8 atoms): 270 s on 8 vCPUs (AMD EPYC).", "CCSD(T) in a triple-zeta basis, and MP2 in that and a quadruple-zeta one, in PySCF (8 atoms): 2,360 s on 16 vCPUs (AMD EPYC).", "CCSD(T) in a triple-zeta basis, and MP2 in that and a quadruple-zeta one, in PySCF, 2 runs (3 to 4 atoms): 120 to 131 s each on 8 vCPUs (AMD EPYC).", "CCSD(T) in a triple-zeta basis, and MP2 in that and a quadruple-zeta one, in PySCF, 2 runs (4 to 5 atoms): 11 to 18 s each on 4 vCPUs (AMD EPYC)."]}